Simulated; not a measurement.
{"formula": "Rb3Ca2I2Cl5", "space_group": "I4/mmm", "property": "Bader charges", "method": {"name": "r²SCAN+rVV10, with Bader's analysis of the density", "program": "our DFT code", "known_error": "In our tests on over 100 crystals, our DFT code's and VASP's mean charges of an element differed by 0.01 e in the median, and by about 0.3 e at most, in perchlorates, where our DFT code's match a calculation with all the electrons."}, "notes": ["A Bader charge is not an oxidation state: in a salt it's usually smaller, and in an alloy it also counts how the atoms share the space.", "Our own script averages the atoms' charges, and gives any maximum of the density on a bond between two like atoms of a non-metal or metalloid to those atoms.", "The values leave out spin–orbit coupling.", "The remaining notes are on the crystal's structure and ground state.", "The gap of a halide in r²SCAN+rVV10 is typically 25 to 35% too narrow, by our tests.", "With spin–orbit coupling a gap in r²SCAN+rVV10 is usually too narrow, so it needn't be nearer the real one than the gap without."], "structure": {"cell": {"a": 5.332, "c": 28.798}, "sites": [["Rb", "2a", 0, 0, 0], ["Rb", "4e", 0, 0, 0.1732], ["Ca", "4e", 0, 0, 0.407], ["I", "4e", 0, 0, 0.3], ["Cl", "2b", 0, 0, 0.5], ["Cl", "8g", 0, 0.5, 0.0897]], "relaxed_in": "r²SCAN+rVV10", "starting_structure": "a guess, made by putting other elements into another crystal's structure, and relaxing or resizing it with learned potentials"}, "values": {"mean_charges_e": {"Rb": 0.87, "Ca": 1.57, "I": -0.8, "Cl": -0.83}, "mean_basin_volumes_Å3": {"Rb": 30.3, "Ca": 12.7, "I": 60.2, "Cl": 34.3}}, "ground_state": {"method": "r²SCAN+rVV10", "program": "our DFT code", "energy_above_hull_meV_per_atom": 7, "magnetic_order": "none"}, "run_times": {"this_property": ["Our DFT code, r²SCAN+rVV10 single point with Bader charges (12 atoms, 100 k-points): 35 s on 4 vCPUs (Intel Xeon)."]}}